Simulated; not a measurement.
{"subject": "Diffusion of Pt along the coincidence interface of Rh(111) with Ti-terminated TiN(111)", "series": ["Solutes and the host's own atoms diffusing along the coincidence interface of Rh(111) with Ti-terminated TiN(111), in which the moving element changes", "Diffusion of Pt along interfaces of Rh (fcc), in which the liner or cap changes"], "method": "Plane-wave PAW r²SCAN, at a cutoff of 570 eV, with no spin–orbit coupling, zero-point energy, tunnelling or entropy. The periodic cell has 187 sites and one defect, 10.7 Å from its images. Its size is fixed, as are the atoms at its second interface, 13.2 Å away through the Rh and 9.4 Å on the other side. The perfect crystal's cell has 108 sites, and meshes that are about as dense. A learned potential proposed the defect's forms and the hops between them, some of several atoms at once, from 4.5 Å into the Rh, where heights are negative, to 1.0 Å beyond the interface. The guest wasn't tried on the sites of the TiN or inside that, where it may lie lower. An optimiser of ours then relaxed on r²SCAN's forces the forms that might be lowest, and the forms and saddles of the lowest routes, aiming at 0.03 eV/Å, on 4 k-points and with a Gaussian smearing of 0.25 eV. Those runs had no spin. It passed by those of the host's hops that the potential, corrected by the case's DFT results, put about 0.3 eV or more under their route's top. Hops in which atoms pass from site to site in a ring round the cell were left out. Each relaxed hop was traced from end to end, in steps that move no atom by more than about 1 Å, so a short one may have no points but its ends and its top. No frequencies were calculated. Each energy is a single point on 25 k-points, with a search for lower electronic states, extrapolated from a smearing of 0.15 eV. There the program solves a few k-points and interpolates to the rest, and the search's trials take a coarser mesh. The other methods are such single points on r²SCAN's deciding structures, on 25 k-points, scaled to their own volume of Rh: PBEsol (480 eV, lengths × 0.9943) and RPBE (480 eV, lengths × 1.0142). Lengths, charges and moments are r²SCAN's. A route is a chain of hops that carries Pt on without end, at least partly along the named direction, and its migration barrier is its highest point over that defect's lowest form. A guest and its vacancy or extra atom travel together, within about half the cell's width, so routes on which they part are left out. Each activation energy counts from the lowest state in its own cell, so where the interface binds the mover it can have a higher one than the crystal and still carry more. An activation energy adds the cost of forming that defect from the lowest state of Pt in the same cell, with the host's atoms taken from or given to the perfect crystal.", "known_errors": "In random cases without a gap, a second search, twice as hard and on another potential, changed the easiest direction's value by 0.03 eV on average (2% of the mean value), and by over 0.1 eV in 4 of 32, and the other direction's by 0.02 eV on average (1% of the mean value), and by over 0.1 eV in 3 of 32. In tests, mostly of metals' grain boundaries, a new search in a cell of about twice the area changed the easiest direction's value by 0.15 eV on average (8% of the mean value), and by over 0.1 eV in 7 of 12, and the other direction's by 0.13 eV on average (6% of the mean value), and by over 0.1 eV in 3 of 11. One ordered boundary or interface at 0 K isn't a real one, which is more disordered and has many routes.", "lab_check": "This sort missed its lab check, of activation energies along wires' interfaces. Differences between liners or caps were off by 0.39 eV, or 128% of their measured size. Real liners and caps are often amorphous, and ours are crystals.", "clean_interface": {"method": "r²SCAN", "surface_cells_of_wire_and_partner": [16, 13], "angle_between_their_shortest_lattice_vectors_deg": 13.9, "wire_strain_percent": 0, "partner_principal_strains_percent": [-0.4, -0.4], "wire_thickness_A": 13.2, "partner_thickness_A": 9.4, "wire_atoms_in_a_full_layer": 16, "wire_atoms_added_at_the_interface": 0, "wires_outer_layers": [{"atoms": 16, "spacing_from_the_partners_first_layer_A": 2.15}], "pairs_across_the_interface": {"Rh-N": {"shortest_A": 3.32}, "Rh-Ti": {"shortest_A": 2.34, "within_3.62_A": {"pairs_per_nm2": 54.0, "mean_A": 2.91}}}, "work_of_separation_J_m2": 5.56, "work_of_parting_one_layer_within_the_wire_J_m2": 3.4, "found_by": "learned potentials' searches over translations and the number of the wire's atoms, with the lowest forms relaxed in r²SCAN. The orientation and termination were chosen, and the interface was kept sharp."}, "doubts": ["Some of these results are doubtful; see the notes after them."], "in_the_perfect_crystal": [{"defect": "Pt on a site", "searched": {"PET-MAD": {"starts": 5, "forms": 1}, "r²SCAN": {"forms": 1}}, "forms": [{"form": "A", "Pt": {"neighbours_A": {"Rh": [2.71, 2.71, 2.71, 2.71, 2.71, 2.71, 2.71, 2.71, 2.71, 2.71, 2.71, 2.71]}, "next_atom_beyond_those_A": 3.8, "Voronoi_volume_A3": 14.0, "from_the_nearest_Rh_site_A": 0.0, "Bader_charge_e": -0.32}, "over_the_lowest_form_eV": {"r²SCAN": 0.0}}], "lowest_form_over_the_lowest_state_of_Pt_here_eV": {"r²SCAN": 0.0, "PBEsol": 0.0, "RPBE": 0.0}}, {"defect": "Pt in place of Rh, with one Rh vacancy", "searched": {"PET-MAD": {"starts": 20, "forms": 4, "paths": 15}, "r²SCAN": {"forms": 5, "paths": 2, "further_tops_looked_at": 6}}, "forms": [{"form": "A", "Pt": {"neighbours_A": {"Rh": [2.66, 2.66, 2.66, 2.66, 2.69, 2.69, 2.73, 2.73, 2.73, 2.73, 2.77]}, "next_atom_beyond_those_A": 3.73, "Voronoi_volume_A3": 15.0, "from_the_nearest_Rh_site_A": 0.06, "Bader_charge_e": -0.31}, "emptiest_Rh_site_before_it_was_emptied": {"neighbours_A": {"Rh": [2.69, 2.69, 2.69, 2.69, 2.69, 2.69, 2.69, 2.69, 2.69, 2.69, 2.69, 2.69]}, "next_atom_beyond_those_A": 3.8, "Voronoi_volume_A3": 13.7}, "nearest_atom_to_that_site_now_A": 2.62, "Pt_to_that_A": 2.62, "over_the_lowest_form_eV": {"r²SCAN": 0.0}}, {"form": "B", "Pt": {"neighbours_A": {"Rh": [2.7, 2.7, 2.7, 2.7, 2.7, 2.71, 2.71, 2.71, 2.71, 2.71, 2.72, 2.72]}, "next_atom_beyond_those_A": 3.8, "Voronoi_volume_A3": 14.0, "from_the_nearest_Rh_site_A": 0.01, "Bader_charge_e": -0.32}, "emptiest_Rh_site_before_it_was_emptied": {"neighbours_A": {"Rh": [2.69, 2.69, 2.69, 2.69, 2.69, 2.69, 2.69, 2.69, 2.69, 2.69, 2.69, 2.69]}, "next_atom_beyond_those_A": 3.8, "Voronoi_volume_A3": 13.7}, "nearest_atom_to_that_site_now_A": 2.63, "Pt_to_that_A": 4.65, "over_the_lowest_form_eV": {"r²SCAN": 0.09}}, {"form": "C", "Pt": {"neighbours_A": {"Rh": [2.69, 2.69, 2.69, 2.7, 2.7, 2.7, 2.7, 2.7, 2.72, 2.72, 2.72, 2.72]}, "next_atom_beyond_those_A": 3.8, "Voronoi_volume_A3": 14.0, "from_the_nearest_Rh_site_A": 0.02, "Bader_charge_e": -0.33}, "emptiest_Rh_site_before_it_was_emptied": {"neighbours_A": {"Rh": [2.69, 2.69, 2.69, 2.69, 2.69, 2.69, 2.69, 2.69, 2.69, 2.69, 2.69, 2.69]}, "next_atom_beyond_those_A": 3.8, "Voronoi_volume_A3": 13.7}, "nearest_atom_to_that_site_now_A": 2.64, "Pt_to_that_A": 3.78, "over_the_lowest_form_eV": {"r²SCAN": 0.09}}], "lowest_form_over_the_lowest_state_of_Pt_here_eV": {"r²SCAN": 1.69, "PBEsol": 1.93, "RPBE": 1.59}, "main_hops": [{"hop": 1, "between_forms": ["A", "A"], "atoms_that_move_A": [["Pt", 2.56]], "Pt_at_the_top": {"neighbours_A": {"Rh": [2.49, 2.49, 2.49, 2.49, 2.9, 2.9, 2.9, 2.9]}, "next_atom_beyond_those_A": 3.54, "Voronoi_volume_A3": 17.4, "Bader_charge_e": -0.22}, "top_over_its_two_ends_eV": {"r²SCAN": [1.82, 1.82]}, "top_over_the_lowest_form_eV": {"r²SCAN": 1.82}}, {"hop": 2, "between_forms": ["A", "C"], "atoms_that_move_A": [["Rh", 2.61]], "Rh_at_the_top": {"neighbours_A": {"Rh": [2.46, 2.46, 2.47, 2.47, 2.87, 2.88, 2.94], "Pt": [2.91]}, "next_atom_beyond_those_A": 3.51, "Voronoi_volume_A3": 17.2, "Bader_charge_e": 0.1}, "top_over_its_two_ends_eV": {"r²SCAN": [1.91, 1.82]}, "top_over_the_lowest_form_eV": {"r²SCAN": 1.91}}], "lowest_route_in_any_direction": {"hops_in_a_repeat": 7, "repeat_A": 2.69, "highest_hop": 2, "migration_barrier_eV": {"r²SCAN": 1.91, "PBEsol": 2.05, "RPBE": 1.76}}}, {"defect": "Pt as an interstitial, or on a site beside an interstitial Rh atom", "not_calculated": "The learned potential put this defect's forms, and any routes that it found, over 1 eV above another's."}], "at_the_interface": [{"defect": "Pt on a site", "searched": {"PET-MAD": {"starts": 28, "forms": 12}, "r²SCAN": {"forms": 5}}, "forms": [{"form": "A", "Pt": {"height_A": -1.02, "neighbours_A": {"Rh": [2.67, 2.67, 2.67, 2.75, 2.75, 2.75, 2.79, 2.79, 2.79], "Ti": [2.71, 2.71, 2.71]}, "next_atom_beyond_those_A": 3.31, "Voronoi_volume_A3": 14.4, "from_the_nearest_Rh_site_A": 0.01, "Bader_charge_e": -0.83}, "over_the_lowest_form_eV": {"r²SCAN": 0.0}}, {"form": "B", "Pt": {"height_A": -1.01, "neighbours_A": {"Ti": [2.63, 2.63, 2.96], "Rh": [2.63, 2.68, 2.68, 2.69, 2.72, 2.77, 2.8, 2.8, 2.8]}, "next_atom_beyond_those_A": 3.53, "Voronoi_volume_A3": 14.3, "from_the_nearest_Rh_site_A": 0.02, "Bader_charge_e": -0.85}, "over_the_lowest_form_eV": {"r²SCAN": 0.05}}, {"form": "C", "Pt": {"height_A": -1.05, "neighbours_A": {"Ti": [2.52, 2.77], "Rh": [2.63, 2.7, 2.7, 2.73, 2.74, 2.75, 2.76, 2.78, 2.81]}, "next_atom_beyond_those_A": 3.13, "Voronoi_volume_A3": 14.5, "from_the_nearest_Rh_site_A": 0.03, "Bader_charge_e": -0.8}, "over_the_lowest_form_eV": {"r²SCAN": 0.06}}], "lowest_form_over_the_lowest_state_of_Pt_here_eV": {"r²SCAN": 0.0, "PBEsol": 0.0, "RPBE": 0.0}}, {"defect": "Pt in place of Rh, with one Rh vacancy", "searched": {"PET-MAD": {"starts": 292, "forms": 282, "paths": 502}, "r²SCAN": {"forms": 22, "paths": 8, "further_tops_looked_at": 10}}, "forms": [{"form": "A", "Pt": {"height_A": -1.01, "neighbours_A": {"Ti": [2.66, 2.73, 2.74], "Rh": [2.67, 2.68, 2.7, 2.75, 2.77, 2.77, 2.78, 2.79, 2.79]}, "next_atom_beyond_those_A": 3.3, "Voronoi_volume_A3": 14.5, "from_the_nearest_Rh_site_A": 0.07, "Bader_charge_e": -0.84}, "emptiest_Rh_site_before_it_was_emptied": {"height_A": -1.18, "neighbours_A": {"Ti": [2.34], "Rh": [2.65, 2.65, 2.65, 2.66, 2.68, 2.69, 2.7, 2.71, 2.73]}, "next_atom_beyond_those_A": 3.4, "Voronoi_volume_A3": 14.0}, "nearest_atom_to_that_site_now_A": 2.13, "Pt_to_that_A": 4.71, "over_the_lowest_form_eV": {"r²SCAN": 0.0}}, {"form": "B", "Pt": {"height_A": -1.06, "neighbours_A": {"Ti": [2.49, 2.8, 3.03], "Rh": [2.62, 2.65, 2.69, 2.71, 2.71, 2.8, 2.82, 2.84]}, "next_atom_beyond_those_A": 3.35, "Voronoi_volume_A3": 15.3, "from_the_nearest_Rh_site_A": 0.03, "Bader_charge_e": -0.87}, "emptiest_Rh_site_before_it_was_emptied": {"height_A": -1.18, "neighbours_A": {"Ti": [2.34], "Rh": [2.65, 2.65, 2.65, 2.66, 2.68, 2.69, 2.7, 2.71, 2.73]}, "next_atom_beyond_those_A": 3.4, "Voronoi_volume_A3": 14.0}, "nearest_atom_to_that_site_now_A": 2.13, "Pt_to_that_A": 2.7, "over_the_lowest_form_eV": {"r²SCAN": 0.02}}, {"form": "C", "Pt": {"height_A": -1.01, "neighbours_A": {"Ti": [2.6, 2.68, 2.9], "Rh": [2.65, 2.66, 2.69, 2.71, 2.74, 2.77, 2.79, 2.79, 2.8]}, "next_atom_beyond_those_A": 3.55, "Voronoi_volume_A3": 14.4, "from_the_nearest_Rh_site_A": 0.1, "Bader_charge_e": -0.86}, "emptiest_Rh_site_before_it_was_emptied": {"height_A": -1.18, "neighbours_A": {"Ti": [2.34], "Rh": [2.65, 2.65, 2.65, 2.66, 2.68, 2.69, 2.7, 2.71, 2.73]}, "next_atom_beyond_those_A": 3.4, "Voronoi_volume_A3": 14.0}, "nearest_atom_to_that_site_now_A": 2.13, "Pt_to_that_A": 4.49, "over_the_lowest_form_eV": {"r²SCAN": 0.04}}, {"form": "D", "Pt": {"height_A": -1.04, "neighbours_A": {"Ti": [2.47, 2.89, 3.0], "Rh": [2.69, 2.7, 2.7, 2.75, 2.75, 2.75, 2.77, 2.8]}, "next_atom_beyond_those_A": 3.36, "Voronoi_volume_A3": 15.9, "from_the_nearest_Rh_site_A": 0.2, "Bader_charge_e": -0.83}, "emptiest_Rh_site_before_it_was_emptied": {"height_A": -1.07, "neighbours_A": {"Ti": [2.37, 3.02, 3.06], "Rh": [2.62, 2.66, 2.67, 2.71, 2.73, 2.73, 2.73, 2.74, 2.79]}, "next_atom_beyond_those_A": 3.62, "Voronoi_volume_A3": 14.1}, "nearest_atom_to_that_site_now_A": 2.22, "Pt_to_that_A": 2.41, "over_the_lowest_form_eV": {"r²SCAN": 0.52}}, {"form": "E", "Pt": {"height_A": -1.01, "neighbours_A": {"Ti": [2.65, 2.69, 2.76], "Rh": [2.69, 2.7, 2.72, 2.73, 2.74, 2.78, 2.81, 2.82]}, "next_atom_beyond_those_A": 3.3, "Voronoi_volume_A3": 15.7, "from_the_nearest_Rh_site_A": 0.1, "Bader_charge_e": -0.88}, "emptiest_Rh_site_before_it_was_emptied": {"height_A": -1.06, "neighbours_A": {"Ti": [2.47, 2.78], "Rh": [2.62, 2.66, 2.68, 2.71, 2.72, 2.73, 2.74, 2.77, 2.8]}, "next_atom_beyond_those_A": 3.13, "Voronoi_volume_A3": 14.2}, "nearest_atom_to_that_site_now_A": 2.39, "Pt_to_that_A": 2.58, "over_the_lowest_form_eV": {"r²SCAN": 0.58}}, {"form": "F", "Pt": {"height_A": -1.06, "neighbours_A": {"Ti": [2.5, 2.79], "Rh": [2.61, 2.67, 2.69, 2.71, 2.71, 2.73, 2.75, 2.78]}, "next_atom_beyond_those_A": 3.07, "Voronoi_volume_A3": 14.9, "from_the_nearest_Rh_site_A": 0.07, "Bader_charge_e": -0.84}, "emptiest_Rh_site_before_it_was_emptied": {"height_A": -1.02, "neighbours_A": {"Ti": [2.6, 2.61, 2.97], "Rh": [2.62, 2.65, 2.65, 2.67, 2.71, 2.76, 2.77, 2.79, 2.8]}, "next_atom_beyond_those_A": 3.53, "Voronoi_volume_A3": 14.1}, "nearest_atom_to_that_site_now_A": 2.5, "Pt_to_that_A": 2.85, "over_the_lowest_form_eV": {"r²SCAN": 0.88}}, {"form": "G", "Pt": {"height_A": -1.05, "neighbours_A": {"Ti": [2.53, 2.72], "Rh": [2.68, 2.69, 2.7, 2.71, 2.76, 2.79, 2.79, 2.83]}, "next_atom_beyond_those_A": 3.18, "Voronoi_volume_A3": 16.0, "from_the_nearest_Rh_site_A": 0.09, "Bader_charge_e": -0.88}, "emptiest_Rh_site_before_it_was_emptied": {"height_A": -1.03, "neighbours_A": {"Rh": [2.66, 2.66, 2.66, 2.74, 2.74, 2.74, 2.77, 2.77, 2.77], "Ti": [2.7, 2.7, 2.7]}, "next_atom_beyond_those_A": 3.32, "Voronoi_volume_A3": 14.1}, "nearest_atom_to_that_site_now_A": 2.56, "Pt_to_that_A": 2.56, "over_the_lowest_form_eV": {"r²SCAN": 0.96}}], "lowest_form_over_the_lowest_state_of_Pt_here_eV": {"r²SCAN": 1.38, "PBEsol": 1.47, "RPBE": 1.3}, "main_hops": [{"hop": 1, "between_forms": ["E", "G"], "atoms_that_move_A": [["Pt", 2.49]], "Pt_at_the_top": {"height_A": -0.92, "neighbours_A": {"Ti": [2.49, 2.63, 2.85], "Rh": [2.54, 2.61, 2.63, 3.01, 3.04]}, "next_atom_beyond_those_A": 3.31, "Voronoi_volume_A3": 17.6, "Bader_charge_e": -0.94}, "top_over_its_two_ends_eV": {"r²SCAN": [1.1, 0.71]}, "top_over_the_lowest_form_eV": {"r²SCAN": 1.67}}, {"hop": 2, "between_forms": ["E", "one that isn't listed"], "atoms_that_move_A": [["Rh", 2.77]], "Rh_at_the_top": {"height_A": -0.84, "neighbours_A": {"Ti": [2.37, 2.48], "Rh": [2.52, 2.64], "Pt": [2.52]}, "next_atom_beyond_those_A": 3.12, "Voronoi_volume_A3": 17.3, "Bader_charge_e": -0.63}, "top_over_the_lowest_form_eV": {"r²SCAN": 1.82}}, {"hop": 3, "between_forms": ["one that isn't listed", "F"], "atoms_that_move_A": [["Rh", 2.38]], "Rh_at_the_top": {"height_A": -0.89, "neighbours_A": {"Ti": [2.44, 2.54], "Rh": [2.54, 2.61], "Pt": [2.64]}, "next_atom_beyond_those_A": 2.94, "Voronoi_volume_A3": 17.6, "Bader_charge_e": -0.64}, "top_over_the_lowest_form_eV": {"r²SCAN": 1.83}}, {"hop": 4, "between_forms": ["F", "D"], "atoms_that_move_A": [["Rh", 2.6]], "Rh_at_the_top": {"height_A": -0.84, "neighbours_A": {"Ti": [2.42, 2.53, 2.72], "Rh": [2.52, 2.64], "Pt": [2.54]}, "next_atom_beyond_those_A": 3.12, "Voronoi_volume_A3": 17.1, "Bader_charge_e": -0.62}, "top_over_its_two_ends_eV": {"r²SCAN": [0.98, 1.33]}, "top_over_the_lowest_form_eV": {"r²SCAN": 1.85}}, {"hop": 5, "between_forms": ["one that isn't listed", "G"], "atoms_that_move_A": [["Rh", 2.53]], "Rh_at_the_top": {"height_A": -0.9, "neighbours_A": {"Ti": [2.43, 2.62, 2.78], "Rh": [2.52, 2.61, 2.62, 3.03, 3.04]}, "next_atom_beyond_those_A": 3.32, "Voronoi_volume_A3": 17.3, "Bader_charge_e": -0.69}, "top_over_the_lowest_form_eV": {"r²SCAN": 1.86}}], "lowest_route_along_[-101]": {"hops_in_a_repeat": 25, "repeat_A": {"[-101]": 10.75, "[1-21]": 0.0}, "highest_hop": 5, "migration_barrier_eV": {"r²SCAN": 1.86, "PBEsol": 2.1, "RPBE": 1.73}}, "lowest_route_along_[1-21]": {"hops_in_a_repeat": 25, "repeat_A": {"[-101]": 5.37, "[1-21]": 9.31}, "highest_hop": 5, "migration_barrier_eV": {"r²SCAN": 1.86, "PBEsol": 2.1, "RPBE": 1.73}}}, {"defect": "Pt as an interstitial, or on a site beside an interstitial Rh atom", "not_calculated": "The learned potential put this defect's forms, and any routes that it found, over 1 eV above another's."}], "result": {"in the perfect crystal": {"carried_in_r²SCAN_by": "Pt in place of Rh, with one Rh vacancy", "activation_energy_eV": {"r²SCAN": 3.6, "PBEsol": 3.98, "RPBE": 3.35}}, "along [-101]": {"carried_in_r²SCAN_by": "Pt in place of Rh, with one Rh vacancy", "activation_energy_eV": {"r²SCAN": 3.24, "PBEsol": 3.57, "RPBE": 3.04}}, "along [1-21]": {"carried_in_r²SCAN_by": "Pt in place of Rh, with one Rh vacancy", "activation_energy_eV": {"r²SCAN": 3.24, "PBEsol": 3.57, "RPBE": 3.04}}, "segregation_energy_eV_negative_if_bound": {"r²SCAN": -0.32, "PBEsol": -0.33, "RPBE": -0.31}, "easiest_top_over_the_lowest_state_in_the_perfect_crystal_eV": {"r²SCAN": 2.92, "PBEsol": 3.24, "RPBE": 2.73}, "easiest_direction_less_the_perfect_crystal_eV": {"r²SCAN": -0.36, "PBEsol": -0.41, "RPBE": -0.32}, "agreement": "The methods agree on the sign. In r²SCAN, PBEsol and RPBE the activation energy is lower along the interface. They span 0.09 eV, or 22% of the largest.", "with_the_segregation_energy_counted": {"about": "That difference plus the segregation energy is the change in the activation energy of the flux of Pt, while it's dilute and in equilibrium with the perfect crystal. A strongly bound one soon fills its sites, and then gains less.", "easiest_direction_less_the_perfect_crystal_eV": {"r²SCAN": -0.68, "PBEsol": -0.74, "RPBE": -0.63}, "agreement": "The methods agree on the sign. In r²SCAN, PBEsol and RPBE that flux has a lower activation energy along the interface. They span 0.11 eV, or 15% of the largest."}, "log10_rates": {"about": "The common logarithm of (kT/h) exp(−E/kT), per second, with that activation energy as E. The prefactor is assumed, and entropies and correlation are left out, so it may be off by a few powers of ten.", "at_100_C": {"easiest direction": {"r²SCAN": -30.9, "PBEsol": -35.3, "RPBE": -28.2, "spread": 7.1}, "perfect crystal": {"r²SCAN": -35.7, "PBEsol": -40.9, "RPBE": -32.4, "spread": 8.5}}, "at_400_C": {"easiest direction": {"r²SCAN": -11.1, "PBEsol": -13.6, "RPBE": -9.6, "spread": 4.0}, "perfect crystal": {"r²SCAN": -13.8, "PBEsol": -16.7, "RPBE": -11.9, "spread": 4.8}}}}, "structures": {"of": "Pt in place of Rh, with one Rh vacancy, at the interface, relaxed in r²SCAN", "cell_A": [[10.7495, 0.0, 0.0], [-5.3747, 9.3093, 0.0], [5.3747, -3.1031, 22.6404]], "interface_at_z_A": 11.32, "symbols": "N N N N N N N N N N N N N Ti Ti Ti Ti Ti Ti Ti Ti Ti Ti Ti Ti Ti Rh Rh Rh Rh Rh Rh Rh Rh Rh Rh Rh Rh Rh Rh Rh Rh Ti Ti Ti Ti Ti Ti Ti Ti Ti Ti Ti Ti Ti N N N N N N N N N N N N N Ti Ti Ti Ti Ti Ti Ti Ti Ti Ti Ti Ti Ti N N N N N N N N N N N N N Ti Ti Ti Ti Ti Ti Ti Ti Ti Ti Ti Ti Ti Rh Rh Rh Rh Rh Rh Rh Rh Rh Rh Rh Rh Rh Rh Rh Rh Rh Rh Rh Rh Rh Rh Rh Rh Rh Rh Rh Rh Rh Rh Rh Rh Rh Rh Rh Rh Rh Rh Rh Rh Rh Rh Rh Rh Rh Rh Rh Rh Rh Rh Rh Rh Rh Rh Rh Rh Rh Rh Rh Rh Rh Rh Rh Rh Rh Rh Rh Rh Rh Rh Rh Rh Rh Rh Rh Rh Rh Rh Pt", "lowest_form_A": [[9.93, 3.37, 18.46], [12.0, 1.18, 18.49], [2.04, 4.05, 18.47], [14.06, -0.97, 18.46], [4.16, 1.89, 18.52], [4.92, 4.77, 18.52], [-0.01, 6.21, 18.44], [6.21, -0.24, 18.47], [7.03, 2.67, 18.52], [7.85, 5.52, 18.47], [8.24, -2.38, 18.46], [9.1, 0.5, 18.49], [11.13, -1.67, 18.49], [8.7, 2.19, 19.66], [10.74, 0.0, 19.64], [11.54, 2.84, 19.67], [12.8, -2.11, 19.67], [2.91, 0.68, 19.66], [3.64, 3.53, 19.66], [9.51, 5.06, 19.66], [4.99, -1.45, 19.66], [5.87, 1.4, 19.66], [6.59, 4.39, 19.66], [1.61, 5.72, 19.66], [7.88, -0.72, 19.67], [4.5, 6.45, 19.66], [-0.01, 6.21, 21.76], [3.95, -0.75, 21.79], [2.63, 1.65, 21.8], [1.39, 3.95, 21.79], [2.73, 6.26, 21.79], [6.63, -0.76, 21.79], [5.28, 1.58, 21.92], [4.09, 3.95, 21.92], [5.47, 6.21, 21.8], [9.43, -0.79, 21.76], [8.0, 1.46, 21.8], [6.73, 3.8, 21.92], [8.09, 6.13, 21.79], [12.08, -0.73, 21.76], [10.71, 1.54, 21.76], [9.42, 3.81, 21.79], [7.4, 7.12, 12.4], [9.48, 4.9, 12.39], [4.86, -1.44, 12.39], [0.85, 2.83, 12.4], [1.66, 5.75, 12.2], [7.78, -0.7, 12.38], [2.84, 0.71, 12.4], [3.72, 3.61, 12.4], [4.54, 6.47, 12.38], [10.73, -0.01, 12.42], [5.73, 1.44, 12.41], [6.6, 4.26, 12.42], [8.66, 2.1, 12.39], [-1.69, 6.63, 13.55], [0.42, 4.53, 13.5], [1.19, 7.38, 13.5], [2.49, 2.38, 13.58], [3.27, 5.27, 13.53], [9.46, -1.18, 13.56], [4.51, 0.23, 13.58], [5.35, 3.1, 13.61], [6.16, 5.94, 13.59], [12.38, -0.5, 13.57], [7.4, 0.96, 13.59], [8.24, 3.78, 13.6], [10.33, 1.66, 13.57], [7.83, 5.48, 14.78], [9.91, 3.33, 14.77], [-0.01, 6.18, 14.72], [11.98, 1.18, 14.79], [2.05, 4.07, 14.74], [2.85, 6.92, 14.73], [3.28, -0.97, 14.78], [4.12, 1.9, 14.78], [4.93, 4.77, 14.78], [11.13, -1.68, 14.79], [6.17, -0.25, 14.76], [7.0, 2.62, 14.79], [9.07, 0.48, 14.79], [9.5, 5.01, 16.01], [11.57, 2.86, 16.02], [1.64, 5.73, 16.0], [2.88, 0.7, 16.03], [3.7, 3.58, 16.04], [4.51, 6.44, 16.02], [4.95, -1.44, 16.01], [5.77, 1.42, 16.04], [6.59, 4.3, 16.04], [12.79, -2.16, 16.03], [7.83, -0.72, 16.02], [8.67, 2.15, 16.03], [10.73, -0.0, 16.03], [8.26, 3.83, 17.28], [10.34, 1.68, 17.27], [0.41, 4.54, 17.27], [12.39, -0.49, 17.27], [2.47, 2.38, 17.28], [3.28, 5.25, 17.28], [9.09, 6.68, 17.27], [4.54, 0.23, 17.29], [5.36, 3.11, 17.31], [6.18, 5.97, 17.28], [6.6, -1.9, 17.26], [7.44, 0.96, 17.28], [9.48, -1.19, 17.26], [-4.01, 8.58, 1.43], [-0.01, 1.56, 1.43], [-1.37, 3.9, 1.45], [-2.67, 6.27, 1.45], [-1.31, 8.59, 1.45], [2.68, 1.58, 1.42], [1.32, 3.88, 1.44], [0.01, 6.23, 1.48], [1.4, 8.53, 1.44], [5.41, 1.57, 1.41], [4.03, 3.89, 1.41], [2.72, 6.2, 1.45], [4.07, 8.54, 1.43], [8.08, 1.55, 1.41], [6.72, 3.92, 1.41], [5.4, 6.24, 1.42], [-2.65, 7.81, 3.64], [1.37, 0.82, 3.63], [0.01, 3.13, 3.63], [-1.33, 5.47, 3.63], [0.04, 7.8, 3.63], [4.06, 0.82, 3.62], [2.71, 3.14, 3.62], [1.37, 5.45, 3.64], [2.73, 7.78, 3.62], [6.75, 0.81, 3.62], [5.4, 3.14, 3.61], [4.07, 5.45, 3.62], [5.41, 7.79, 3.64], [9.43, 0.8, 3.62], [8.07, 3.13, 3.62], [6.74, 5.47, 3.62], [-1.3, 7.03, 5.81], [2.73, 0.05, 5.82], [1.38, 2.37, 5.83], [0.04, 4.7, 5.81], [1.39, 7.02, 5.8], [5.43, 0.05, 5.81], [4.07, 2.36, 5.81], [2.72, 4.69, 5.81], [4.07, 7.02, 5.82], [8.12, 0.05, 5.81], [6.76, 2.38, 5.81], [5.4, 4.7, 5.81], [6.75, 7.03, 5.82], [10.79, 0.05, 5.82], [9.44, 2.38, 5.82], [8.09, 4.71, 5.81], [0.08, 6.26, 7.99], [4.12, -0.71, 8.0], [2.74, 1.6, 8.02], [1.37, 3.94, 8.04], [2.72, 6.22, 8.01], [6.81, -0.72, 7.98], [5.44, 1.6, 7.99], [4.06, 3.91, 8.0], [5.41, 6.24, 8.02], [9.47, -0.73, 8.01], [8.11, 1.63, 8.01], [6.75, 3.94, 7.99], [8.1, 6.28, 8.0], [12.15, -0.71, 8.02], [10.78, 1.62, 8.02], [9.43, 3.97, 8.0], [0.2, 7.78, 10.16], [4.15, 0.81, 10.28], [2.66, 3.15, 10.26], [4.0, 5.43, 10.24], [2.81, 7.73, 10.22], [6.87, 0.82, 10.28], [6.78, 5.57, 10.29], [5.47, 7.83, 10.3], [9.48, 0.82, 10.3], [8.12, 3.26, 10.28], [-1.24, 5.6, 10.18], [-2.57, 7.9, 10.27], [1.37, 0.86, 10.31], [-0.01, 3.22, 10.25], [5.42, 3.16, 10.31]], "top_of_the_easiest_route_A": [[9.93, 3.37, 18.46], [12.0, 1.18, 18.49], [2.04, 4.05, 18.47], [14.06, -0.97, 18.46], [4.16, 1.89, 18.52], [4.92, 4.77, 18.52], [-0.01, 6.21, 18.44], [6.21, -0.24, 18.47], [7.03, 2.67, 18.52], [7.85, 5.52, 18.47], [8.24, -2.38, 18.46], [9.1, 0.5, 18.49], [11.13, -1.67, 18.49], [8.7, 2.19, 19.66], [10.74, 0.0, 19.64], [11.54, 2.84, 19.67], [12.8, -2.11, 19.67], [2.91, 0.68, 19.66], [3.64, 3.53, 19.66], [9.51, 5.06, 19.66], [4.99, -1.45, 19.66], [5.87, 1.4, 19.66], [6.59, 4.39, 19.66], [1.61, 5.72, 19.66], [7.88, -0.72, 19.67], [4.5, 6.45, 19.66], [-0.01, 6.21, 21.76], [3.95, -0.75, 21.79], [2.63, 1.65, 21.8], [1.39, 3.95, 21.79], [2.73, 6.26, 21.79], [6.63, -0.76, 21.79], [5.28, 1.58, 21.92], [4.09, 3.95, 21.92], [5.47, 6.21, 21.8], [9.43, -0.79, 21.76], [8.0, 1.46, 21.8], [6.73, 3.8, 21.92], [8.09, 6.13, 21.79], [12.08, -0.73, 21.76], [10.71, 1.54, 21.76], [9.42, 3.81, 21.79], [7.4, 7.14, 12.42], [9.46, 4.92, 12.4], [4.85, -1.43, 12.4], [0.83, 2.83, 12.41], [1.63, 5.77, 12.39], [7.79, -0.7, 12.33], [2.83, 0.7, 12.43], [3.73, 3.57, 12.41], [4.54, 6.41, 12.24], [10.71, -0.02, 12.42], [5.76, 1.43, 12.39], [6.6, 4.27, 12.4], [8.64, 2.1, 12.37], [-1.69, 6.63, 13.56], [0.4, 4.52, 13.54], [1.19, 7.41, 13.54], [2.47, 2.36, 13.6], [3.28, 5.25, 13.51], [9.47, -1.21, 13.53], [4.52, 0.23, 13.58], [5.36, 3.09, 13.58], [6.16, 5.94, 13.57], [12.36, -0.5, 13.58], [7.41, 0.95, 13.59], [8.24, 3.78, 13.6], [10.32, 1.66, 13.57], [7.83, 5.47, 14.79], [9.91, 3.33, 14.77], [-0.03, 6.19, 14.76], [11.97, 1.17, 14.8], [2.05, 4.04, 14.77], [2.88, 6.92, 14.74], [3.28, -0.97, 14.79], [4.12, 1.89, 14.79], [4.93, 4.77, 14.76], [11.12, -1.69, 14.78], [6.18, -0.25, 14.76], [7.0, 2.62, 14.78], [9.07, 0.48, 14.78], [9.49, 5.01, 16.02], [11.57, 2.86, 16.02], [1.64, 5.73, 16.0], [2.88, 0.7, 16.04], [3.7, 3.58, 16.04], [4.51, 6.44, 16.02], [4.94, -1.44, 16.02], [5.78, 1.43, 16.04], [6.59, 4.29, 16.04], [12.79, -2.16, 16.02], [7.84, -0.72, 16.02], [8.67, 2.15, 16.03], [10.72, -0.01, 16.02], [8.26, 3.83, 17.28], [10.33, 1.68, 17.27], [0.41, 4.54, 17.27], [12.39, -0.49, 17.27], [2.47, 2.38, 17.28], [3.28, 5.25, 17.28], [9.08, 6.68, 17.27], [4.54, 0.23, 17.29], [5.36, 3.11, 17.31], [6.17, 5.97, 17.28], [6.6, -1.9, 17.27], [7.44, 0.97, 17.28], [9.48, -1.19, 17.26], [-4.01, 8.59, 1.42], [-0.01, 1.57, 1.43], [-1.37, 3.9, 1.45], [-2.67, 6.28, 1.44], [-1.31, 8.6, 1.45], [2.68, 1.58, 1.41], [1.32, 3.89, 1.44], [0.01, 6.24, 1.48], [1.4, 8.54, 1.44], [5.41, 1.58, 1.41], [4.04, 3.89, 1.41], [2.73, 6.2, 1.45], [4.07, 8.55, 1.43], [8.09, 1.56, 1.41], [6.72, 3.92, 1.41], [5.4, 6.25, 1.41], [-2.66, 7.81, 3.63], [1.37, 0.82, 3.62], [0.01, 3.14, 3.62], [-1.33, 5.48, 3.64], [0.04, 7.81, 3.64], [4.07, 0.83, 3.62], [2.71, 3.14, 3.61], [1.37, 5.46, 3.62], [2.74, 7.79, 3.62], [6.76, 0.82, 3.62], [5.4, 3.15, 3.61], [4.07, 5.46, 3.62], [5.42, 7.8, 3.62], [9.44, 0.81, 3.62], [8.08, 3.14, 3.62], [6.74, 5.48, 3.62], [-1.3, 7.06, 5.8], [2.74, 0.06, 5.81], [1.37, 2.36, 5.8], [0.03, 4.71, 5.79], [1.41, 7.04, 5.79], [5.44, 0.07, 5.81], [4.07, 2.38, 5.81], [2.72, 4.69, 5.79], [4.09, 7.03, 5.82], [8.13, 0.06, 5.81], [6.76, 2.4, 5.82], [5.4, 4.71, 5.82], [6.75, 7.04, 5.83], [10.8, 0.05, 5.82], [9.44, 2.39, 5.81], [8.08, 4.72, 5.82], [0.08, 6.3, 7.94], [4.15, -0.68, 8.0], [2.74, 1.61, 8.0], [1.35, 3.91, 7.95], [2.73, 6.24, 7.96], [6.82, -0.68, 7.97], [5.46, 1.65, 8.0], [4.03, 3.91, 7.99], [5.41, 6.24, 8.1], [9.47, -0.75, 8.03], [8.1, 1.65, 8.02], [6.72, 3.97, 8.03], [8.13, 6.31, 7.98], [12.17, -0.7, 8.02], [10.76, 1.61, 8.02], [9.4, 3.98, 7.99], [1.42, 5.42, 10.09], [0.3, 7.82, 10.2], [2.57, 3.13, 10.21], [3.03, 7.5, 10.31], [6.9, 0.86, 10.28], [4.88, 4.34, 10.42], [6.99, 5.71, 10.29], [5.57, 7.87, 10.29], [9.47, 0.76, 10.3], [8.02, 3.28, 10.27], [-1.18, 5.65, 10.17], [-2.48, 7.99, 10.32], [1.38, 0.87, 10.34], [-0.11, 3.18, 10.28], [4.22, 1.0, 10.29]]}, "notes_on_the_results": {"doubts": ["For Pt in place of Rh, with one Rh vacancy, at the interface: the host can rebuild around it into a structure that is 0.72 eV lower in r²SCAN, at the relaxations' settings. That was set aside, so its forms here are only metastable, and a route through rebuilt ones might have a lower top."]}, "run_times": ["search for forms and paths on the learned potential PET-MAD, 14 runs (107 to 187 atoms): 2 to 2,463 s each on 8 vCPUs (AMD EPYC, Intel Xeon).", "search for forms and paths on the learned potential PET-MAD, 2 runs (186 to 188 atoms): 3,566 to 13,639 s each on 16 vCPUs (AMD EPYC).", "force constants on the learned potential PET-MAD, from which DFT's optimiser starts, 15 runs (186 to 187 atoms): 56 to 320 s each on 8 vCPUs (AMD EPYC, Intel Xeon).", "r²SCAN relaxations of forms, paths and saddles in the DFT code, 16 runs (186 to 187 atoms): 15 to 210 s each on one H100.", "r²SCAN single point, with a search for lower electronic states, in the DFT code, 22 runs (107 to 187 atoms): 42 to 163 s each on one H100.", "PBEsol stresses of the perfect crystal, for its lattice, in the DFT code (1 atoms): 6 s on 16 vCPUs (AMD EPYC).", "PBEsol single point, with a search for lower electronic states, in the DFT code, 9 runs (107 to 187 atoms): 22 to 71 s each on one H100.", "RPBE stresses of the perfect crystal, for its lattice, in the DFT code (1 atoms): 5 s on 16 vCPUs (AMD EPYC).", "RPBE single point, with a search for lower electronic states, in the DFT code, 10 runs (107 to 187 atoms): 23 to 76 s each on one H100.", "r²SCAN single point, with a search for lower electronic states, in the DFT code, in which at least one calculation stopped for want of memory: 95 s on 16 vCPUs (Intel Xeon).", "PBEsol single point, with a search for lower electronic states, in the DFT code, 2 runs (108 to 187 atoms): 21 to 75 s each on one H200.", "r²SCAN relaxations of forms, paths and saddles in the DFT code, 9 runs (107 to 108 atoms): 413 to 934 s each on 8 vCPUs (AMD EPYC 9755).", "r²SCAN single point, with a search for lower electronic states, in the DFT code (108 atoms): 765 s on 16 vCPUs (Intel Xeon).", "RPBE single point, with a search for lower electronic states, in the DFT code (108 atoms): 22 s on one H200."]}